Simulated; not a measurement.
{"material": "P-62m TaN(10-10) on I-42m Cu₂CdSnS₄(103)", "family": "metals on semiconductors and insulators", "design": {"substrate": "Cu2CdSnS4", "film": "TaN", "fit": 1}, "method": "One abrupt interface between two stoichiometric slabs in vacuum, at 0 K, with the film strained to the substrate. Indices are on the axes of each space group's standard setting. Each crystal was relaxed beforehand in r²SCAN+rVV10 in VASP. The learned potential PET-MAD ranked its faces and endings, and with D3 chose the arrangement, and but for magnetic metals and some other magnets set the film's thinning and inner displacements and each slab's far face, which DFT holds as they are. r²SCAN+rVV10 in our DFT code (PAW, 480 eV, dipole correction) relaxed up to 6 Å on each side of the interface, and the same atoms of each slab alone, for up to three pairs of endings. The values are those of the pair with the highest work of separation less the cost of its two cuts, which is the potential's less what the bare slabs gain in DFT. Band edges are those of the unstrained bulk crystals in HSE06, plus any spin–orbit shift from r²SCAN in VASP, lined up by the atoms' potentials in each slab's middle, and followed to the interface along any field there.", "check_against_measurements": {"summary": "The barriers were compared with published measurements on 249 pairs, whatever face was measured and with a pair's two barriers related by its measured gap, and were 0.45 eV off for electrons and 0.53 for holes (root mean square), with the largest misses on wide gaps. Their differences between two substrates under one metal beat predicting none, though for electrons only narrowly without the gaps of over 5 eV, but those between two metals on one substrate didn't: they were 0.44 eV off against 0.38, though 70% of those measured at 0.2 eV or more had the right sign. The works were compared with those of 62 pairs, mostly from liquid drops on ceramics or glass and then raised by 28% (the median by which the solid metals' calculated surface energies exceed their liquids' measured surface tensions), and were 0.76 J/m² too high on average, most of all on nitrides, SiC and diamond, and their differences were worse than predicting none (1.04 against 0.54 J/m²). The dipole is unchecked. Where two metals' barriers were calculated to differ by 0.65 eV or more, the measured difference was typically a third of that, so a ranking of metals is the calculation's, and may not hold in real contacts. The 25 electron barriers that were calculated at 0.6 eV or less, with 1.5 eV or more for holes, were 0.5 eV too low on average. About a fifth of the library was added after this comparison: most of its magnets, ordered alloys and semimetals, every crystal of over 24 atoms, and those with Pr, Nd or a noble gas. Eleven electron barriers with those metals, seven of them Cr's, were then 0.77 eV off, or 0.43 without Cr on BN, which was 2.2 eV too low. Three more were stopped unfinished.", "properties": {"electron barrier": {"bar": "missed, with an error in a change of substrate of 0.63 eV, against a bar of 0.40 and 1.31 for predicting no change", "least_change_taken_as_resolved": "0.65 eV"}, "hole barrier": {"bar": "missed, with an error in a change of substrate of 0.80 eV, against a bar of 0.40 and 1.71 for predicting no change", "least_change_taken_as_resolved": "0.8 eV"}}, "failed": {"a barrier's change between two metals on one substrate": "an error of 0.44 eV, against a bar of 0.40 and 0.38 for predicting no change", "work of separation": "an error in a change of 1.04 J/m², against a bar of 0.45 and 0.54 for predicting no change"}}, "known_limit": "Against measurements of liquid metals on crystals with a gap, this method's works of separation did worse than predicting no change. They are those of ideal, clean faces, and can be many times the measured ones, above all on diamond, SiC and nitrides. Our DFT code often warns that a k-mesh, which is shifted off Γ, lacks the crystal's symmetry. For 107 bulk crystals with that warning, the HSE06 gaps were within 0.1 eV of VASP's. Its effect on the slabs is untested.", "warnings": ["Nothing tests how far the two crystals would react in time, or whether this interface could be grown. Other faces, endings or oxygen contents can give very different values."], "caution": "Some of these results are doubtful; see the notes after them.", "substrate": {"formula": "Cu2CdSnS4", "space_group": "I-42m", "lattice_lengths_A": [5.559, 5.559, 10.857], "face": "(103)", "cells_in_the_ending": 1, "outer_planes_before_relaxing": "S, Sn at 0.5 Å, CuS at 1.2 Å, S at 1.6 Å", "on_the_relaxed_bare_face": "each element's outermost atom lies at a depth of 0.0 Å for S, 1.1 Å for Sn, 1.8 Å for Cu and 1.9 Å for Cd", "hse06_gap_eV": 1.07, "r2scan_rvv10_gap_without_spin_orbit_coupling_eV": 0.29, "spin_orbit_coupling_included": true, "bare_ionisation_energy_eV": 5.87, "bare_electron_affinity_eV": 4.8}, "film": {"formula": "TaN", "space_group": "P-62m", "lattice_lengths_A": [5.193, 5.193, 2.905], "face": "(10-10)", "cells_in_the_ending": 1, "outer_planes_before_relaxing": "TaN, TaN at 1.6 Å, TaN at 2.9 Å", "on_the_relaxed_bare_face": "each element's outermost atom lies at a depth of 0.0 Å for Ta and 0.1 Å for N", "note": "The lattice lengths are the unstrained crystal's, and the bare levels the strained film's.", "bare_work_function_eV": 3.92}, "fit": "4 cells of TaN(10-10) on 1 of Cu₂CdSnS₄(103), with [0001] along [010], in 55.3 Å² and 136 atoms; the film is strained by −4.2% and −4.3% in the plane and +3.3% along its normal", "values": {"electron_barrier_eV": 0.45, "hole_barrier_eV": 0.62, "work_of_separation_J_per_m2": 2.62, "shortest_distance_across_A": 2.13, "interface_dipole_eV": -1.33}, "standard_errors": {"work_of_separation_J_per_m2": 0.03, "electron_barrier_eV": 0.17, "hole_barrier_eV": 0.17, "interface_dipole_eV": 0.71, "shortest_distance_across_A": 0.12}, "definitions": {"electron_barrier_eV": "The substrate's conduction edge less the Fermi level.", "hole_barrier_eV": "The Fermi level less the substrate's valence edge.", "work_of_separation_J_per_m2": "The energy to part the interface into two relaxed slabs, with the film still strained.", "shortest_distance_across_A": "The shortest distance between an atom of the substrate and one of the film.", "interface_dipole_eV": "How far joining raises the film's levels against the substrate's, from where a common vacuum level puts them.", "standard_errors": "Rough allowances for tied endings, a field in a slab, charge in r²SCAN's bands or a semimetal's gap on the k-mesh. They aren't statistical, and leave out the method's own error."}, "search": ["the learned potential PET-MAD, with D3's dispersion, relaxed 96 placings of 6 pairs of endings, and has a work of separation of 2.57 J/m² for this one", "Cu₂CdSnS₄ ends, before relaxing and in one cell of its face, in S, Sn at 0.5 Å, CuS at 1.2 Å, S at 1.6 Å", "TaN ends, before relaxing and in one cell of its face, in TaN, TaN at 1.6 Å, TaN at 2.9 Å"], "other_endings": ["in the same DFT with Cu₂CdSnS₄ ending in CuS, Cd at 0.8 Å, CuS at 1.4 Å, S at 1.7 Å, which ranks 0.03 J/m² behind: electron barrier 0.52 eV, hole barrier 0.55 eV, dipole −1.24 eV and work of separation 2.60 J/m², with a bare ionisation energy of 5.71 eV for Cu₂CdSnS₄ and N–Cu nearest across (its joined cell's furthest atom, of S, moved 1.74 Å; less sure, for charge in r²SCAN's own bands and a rearranged joined cell)", "in the same DFT with Cu₂CdSnS₄ ending in CuS, Cd at 0.8 Å, CuS at 1.4 Å, S at 1.7 Å and TaN ending in TaN, TaN at 1.4 Å, TaN at 3.0 Å, which ranks 0.04 J/m² behind: electron barrier 0.11 eV, hole barrier 0.96 eV, dipole +0.09 eV and work of separation 2.55 J/m², with a bare ionisation energy of 5.71 eV for Cu₂CdSnS₄, a bare work function of 4.84 eV for TaN and N–Cu nearest across (its joined cell's furthest atom, of S, moved 1.62 Å; less sure, for charge in r²SCAN's own bands, a rearranged joined cell and the start of a reaction or of mixing)", "another pair of endings ties with the first, in this ranking or in the potential's alone, so its values could have come first"], "bonding": "shortest distance across 2.13 Å (N–Cu, the film's atom first); contacts within 1.17 times their covalent radii and 0.7 Å of both atoms' shortest: N–Cu 1.8 per nm² at 2.13 Å, N–Sn 1.8 per nm² at 2.30 Å, Ta–S 10.8 per nm² at 2.39–2.48 Å, Ta–Cu 1.8 per nm² at 2.81 Å, Ta–Sn 3.6 per nm² at 2.87–2.97 Å", "structure": {"cell_A": [[5.559, 0.0, 0.0], [-2.779, 9.95, 0.0], [0.0, 0.0, 51.2]], "symbols": "Cu S Cd S Cu S Sn S Cu S Cd S Cu S Sn S Cu S Cd S Cu S Sn S Cu S Cd S Cu S Sn S Cu S Cd S Cu S Sn S Cu S Cd S Cu S Sn S Cu S Cd S Cu S Sn S Cu S Cd S Cu S Sn S Ta N N Ta Ta N Ta N N Ta Ta N Ta N N Ta Ta N Ta N N Ta Ta N Ta N N Ta Ta N Ta N N Ta Ta N Ta N N Ta Ta N Ta N N Ta Ta N Ta N N Ta Ta N Ta N N Ta Ta N Ta N N Ta Ta N Ta N N Ta Ta N", "substrate_atoms": 64, "positions_from_the_learned_potential_A": [[-0.04, 5.87, 7.56], [1.44, 4.51, 6.87], [0.38, 2.36, 7.84], [1.76, 0.43, 7.44], [-2.44, 9.23, 8.57], [-1.64, 7.0, 8.39], [2.78, 4.88, 8.86], [4.05, 2.87, 9.42], [2.57, 1.01, 9.46], [1.38, 9.27, 9.92], [0.02, 7.17, 10.38], [1.42, 5.13, 10.89], [-0.03, 3.35, 11.11], [1.35, 1.52, 11.37], [2.78, 9.52, 11.9], [-1.44, 7.56, 12.44], [2.78, 5.71, 12.65], [4.22, 3.93, 12.92], [2.78, 1.9, 13.41], [1.44, 9.81, 13.9], [-0.0, 8.04, 14.17], [1.34, 6.18, 14.39], [-0.0, 4.23, 14.93], [1.34, 2.27, 15.47], [-0.0, 0.42, 15.69], [-1.34, 8.59, 15.95], [2.78, 6.56, 16.44], [4.22, 4.52, 16.93], [2.78, 2.74, 17.2], [4.12, 0.89, 17.42], [-0.0, 8.88, 17.96], [1.34, 6.93, 18.5], [-0.0, 5.07, 18.72], [1.44, 3.3, 18.99], [-0.0, 1.26, 19.48], [-1.34, 9.18, 19.97], [2.78, 7.4, 20.23], [-1.44, 5.55, 20.45], [2.78, 3.59, 20.99], [4.12, 1.64, 21.53], [-0.0, 9.73, 21.75], [1.44, 7.96, 22.02], [-0.0, 5.92, 22.51], [1.44, 3.89, 23.0], [-0.0, 2.11, 23.27], [1.34, 0.26, 23.48], [2.78, 8.25, 24.03], [-1.44, 6.3, 24.57], [2.78, 4.44, 24.78], [4.22, 2.65, 24.99], [2.68, 0.77, 25.61], [1.38, 8.65, 26.03], [-0.01, 6.83, 26.35], [1.25, 4.92, 26.35], [-0.34, 3.2, 27.22], [1.26, 1.19, 27.7], [2.85, 9.22, 27.69], [-1.49, 7.34, 28.04], [3.01, 5.07, 28.08], [3.39, 3.54, 30.09], [2.74, 1.49, 29.36], [1.27, 9.67, 29.86], [-0.47, 7.39, 30.33], [0.71, 5.12, 29.92], [0.81, 4.9, 44.33], [2.2, 6.37, 44.28], [2.2, 8.79, 43.26], [0.81, 7.23, 42.93], [2.2, 4.66, 41.36], [2.19, 6.67, 41.4], [0.81, 7.16, 39.85], [2.19, 8.71, 39.55], [2.19, 6.22, 38.56], [0.81, 9.64, 38.26], [2.2, 7.17, 36.75], [2.2, 9.17, 36.69], [0.8, 4.7, 35.25], [2.19, 6.26, 34.95], [2.2, 8.75, 33.75], [0.81, 7.1, 33.57], [2.17, 4.56, 31.96], [2.21, 6.45, 32.24], [0.81, 9.87, 44.33], [4.98, 1.4, 44.28], [-0.58, 3.82, 43.26], [3.59, 2.25, 42.93], [2.2, 9.63, 41.36], [4.97, 1.69, 41.4], [3.58, 2.19, 39.85], [-0.58, 3.73, 39.55], [4.97, 1.24, 38.56], [3.58, 4.67, 38.26], [-0.58, 2.12, 36.73], [-0.59, 4.12, 36.76], [0.81, 9.65, 35.12], [4.98, 1.26, 34.89], [-0.58, 3.81, 33.91], [3.58, 2.24, 33.63], [2.25, 9.93, 32.01], [4.99, 1.92, 32.14], [3.59, 4.9, 44.33], [-0.58, 6.37, 44.28], [-0.58, 8.79, 43.26], [-1.97, 7.23, 42.93], [-0.58, 4.66, 41.36], [-0.58, 6.67, 41.4], [-1.97, 7.16, 39.85], [-0.58, 8.71, 39.55], [-0.59, 6.22, 38.56], [-1.97, 9.64, 38.26], [-0.58, 7.17, 36.75], [-0.58, 9.16, 36.69], [3.58, 4.7, 35.25], [-0.58, 6.25, 34.95], [-0.57, 8.73, 33.74], [-1.98, 7.12, 33.6], [-0.6, 4.26, 31.85], [-0.65, 6.2, 32.32], [-1.97, 9.87, 44.33], [2.2, 1.4, 44.28], [2.2, 3.82, 43.26], [0.81, 2.25, 42.93], [-0.58, 9.63, 41.36], [2.19, 1.69, 41.4], [0.81, 2.19, 39.85], [2.19, 3.73, 39.55], [2.19, 1.24, 38.56], [0.81, 4.67, 38.26], [2.2, 2.12, 36.73], [2.19, 4.12, 36.75], [-1.97, 9.65, 35.13], [2.2, 1.25, 34.91], [2.19, 3.83, 33.89], [0.82, 2.25, 33.64], [-0.46, 9.79, 31.97], [2.19, 1.74, 32.18]], "relaxed_positions_A": [[-0.04, 5.87, 7.56], [1.44, 4.51, 6.87], [0.38, 2.36, 7.84], [1.76, 0.43, 7.44], [-2.44, 9.23, 8.57], [-1.64, 7.0, 8.39], [2.78, 4.88, 8.86], [4.05, 2.87, 9.42], [2.57, 1.01, 9.46], [1.38, 9.27, 9.92], [0.02, 7.17, 10.38], [1.42, 5.13, 10.89], [-0.03, 3.35, 11.11], [1.35, 1.52, 11.37], [2.78, 9.52, 11.9], [-1.44, 7.56, 12.44], [2.78, 5.71, 12.65], [4.22, 3.93, 12.92], [2.78, 1.9, 13.41], [1.44, 9.81, 13.9], [0.0, 8.04, 14.17], [1.34, 6.18, 14.39], [0.0, 4.23, 14.93], [1.34, 2.27, 15.47], [0.0, 0.42, 15.69], [-1.34, 8.59, 15.95], [2.78, 6.56, 16.44], [4.22, 4.52, 16.93], [2.78, 2.74, 17.2], [4.12, 0.89, 17.42], [0.0, 8.88, 17.96], [1.34, 6.93, 18.5], [0.0, 5.07, 18.72], [1.44, 3.3, 18.99], [0.0, 1.26, 19.48], [-1.34, 9.18, 19.97], [2.78, 7.4, 20.23], [-1.44, 5.55, 20.45], [2.78, 3.59, 20.99], [4.12, 1.64, 21.53], [0.0, 9.73, 21.75], [1.44, 7.96, 22.02], [0.0, 5.92, 22.51], [1.44, 3.89, 23.0], [0.0, 2.11, 23.27], [1.34, 0.26, 23.48], [2.78, 8.25, 24.03], [-1.44, 6.3, 24.57], [2.78, 4.44, 24.78], [4.21, 2.63, 25.03], [2.55, 0.85, 25.68], [1.38, 8.75, 25.99], [0.12, 6.85, 26.18], [1.26, 4.91, 26.36], [-0.38, 3.25, 27.25], [1.21, 1.34, 27.89], [3.1, 9.31, 27.37], [-1.43, 7.32, 27.84], [3.01, 5.02, 28.11], [3.5, 3.83, 30.4], [2.38, 1.77, 29.89], [0.74, 9.59, 29.87], [-1.86, 7.91, 30.17], [0.74, 5.24, 29.89], [0.76, 5.23, 44.17], [2.16, 6.7, 44.12], [2.16, 9.12, 43.1], [0.77, 7.56, 42.76], [2.16, 4.99, 41.2], [2.15, 7.0, 41.24], [0.76, 7.49, 39.69], [2.15, 9.04, 39.39], [2.15, 6.55, 38.4], [0.76, 9.97, 38.1], [2.15, 7.47, 36.57], [2.16, 9.47, 36.59], [0.76, 4.98, 34.95], [2.15, 6.53, 34.76], [2.15, 9.09, 33.8], [0.77, 7.55, 33.49], [2.13, 5.25, 31.85], [2.19, 7.22, 32.01], [0.76, 10.21, 44.17], [4.94, 1.73, 44.12], [-0.62, 4.15, 43.1], [3.55, 2.59, 42.76], [2.16, 9.97, 41.2], [4.93, 2.02, 41.24], [3.54, 2.52, 39.69], [-0.63, 4.06, 39.39], [4.93, 1.58, 38.4], [3.54, 5.0, 38.1], [-0.62, 2.53, 36.59], [-0.62, 4.52, 36.54], [0.76, 10.04, 35.09], [4.93, 1.61, 34.79], [-0.62, 4.06, 33.58], [3.55, 2.42, 33.37], [2.17, 9.8, 31.89], [4.96, 1.76, 32.05], [3.54, 5.23, 44.17], [-0.62, 6.7, 44.12], [-0.62, 9.12, 43.1], [-2.01, 7.56, 42.76], [-0.62, 4.99, 41.2], [-0.63, 7.0, 41.24], [-2.02, 7.49, 39.69], [-0.63, 9.04, 39.39], [-0.63, 6.55, 38.4], [-2.02, 9.97, 38.1], [-0.62, 7.47, 36.57], [-0.63, 9.47, 36.59], [3.54, 4.98, 34.95], [-0.62, 6.53, 34.76], [-0.62, 9.08, 33.82], [-2.02, 7.54, 33.54], [-0.64, 5.23, 31.84], [-0.65, 7.22, 32.0], [-2.01, 10.21, 44.17], [2.16, 1.73, 44.12], [2.16, 4.15, 43.1], [0.77, 2.59, 42.76], [-0.62, 9.97, 41.2], [2.15, 2.02, 41.24], [0.76, 2.52, 39.69], [2.15, 4.06, 39.39], [2.15, 1.58, 38.4], [0.76, 5.0, 38.1], [2.15, 2.53, 36.58], [2.15, 4.52, 36.54], [-2.02, 10.04, 35.09], [2.16, 1.61, 34.78], [2.15, 4.07, 33.58], [0.76, 2.44, 33.38], [-0.61, 9.8, 31.93], [2.13, 1.79, 32.0]], "largest_force_eV_per_A": 0.051}, "notes_on_the_results": {"warnings": ["The joined cell has rearranged, moving an atom of Sn in Cu₂CdSnS₄ by 1.9 Å, and another search could end elsewhere.", "The crystals have begun to react or mix, and the values include that. These atoms have lost at least half of their shortest bonds to their own crystal, and are bonded to the other: 2 S of Cu₂CdSnS₄ (from Sn to Ta)."]}, "run_times": ["structure search with the learned potential PET-MAD and D3 (136 atoms): 403 s on 16 vCPUs (AMD EPYC).", "r²SCAN+rVV10 potentials and edges of a bulk crystal in our DFT code (8 atoms): 5 s on 16 vCPUs (AMD EPYC).", "HSE06 band edges of a bulk crystal in our DFT code (8 atoms): 10 s on 16 vCPUs (AMD EPYC).", "r²SCAN+rVV10 relaxation of a slab in our DFT code, 8 runs (64 to 136 atoms): 58 to 1,954 s each on 16 vCPUs (AMD EPYC, Intel Xeon).", "r²SCAN+rVV10 single point of a slab in our DFT code, 7 runs (64 to 136 atoms): 75 to 477 s each on 16 vCPUs (AMD EPYC, Intel Xeon)."]}